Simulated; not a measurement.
{"series": "A film of polar (Pca2₁) ZrO₂ (001), 8 cation planes thick, at the polar bulk's lattice, between IrAl(110) electrodes, polarised upwards, with one O moved from the film's outermost layer into the electrode", "what_changes": "the defect's depth, from the bottom", "about": "These values are gathered from the members' own records, and the series may have further members that aren't given here. A pair of members is compared in the methods that have both. The methods disagree on it if two put it in opposite orders, each by more than any stated margin, and it's otherwise too close to tell if one is within that margin. Signs are counted likewise. A percentage is null where the mean size is within the margin. Agreement between methods doesn't show that they're right.", "quantities": [{"quantity": "the energy to make the defect, in eV", "methods_and_checks": ["Each is a shorted, periodic stack at 0 K, relaxed in r²SCAN+rVV10 in VASP from one domain, with interfaces that the learned potential PET-MAD proposed. The other methods are single points on that structure. The electrodes are strained onto the film, by amounts and in cells that can differ between members. An alloy is one ordered arrangement. A stack with an electrode of pure Fe, Co or Ni has collinear spin, and any other has no spin, even if it's magnetic. A defect can trade electrons with the electrodes, and a charged one is then a sheet of charge, which can cost more than a dilute one would. Against measurements of which electrode takes more oxygen from Hf₀.₅Zr₀.₅O₂, three of four pairs are in the right order, which just misses our mark. TiN rightly comes before RuO₂, Mo and Pt, but W wrongly comes after Pt, by 0.3 eV (9%). Faces of nearly the same energy can have very different barriers, and the search can miss a lower one. Between HfO₂, Hf₀.₅Zr₀.₅O₂ and ZrO₂ on one electrode, beyond the usual shift between those films, 30% of the barriers differed by over 0.25 eV (14% of their mean), and the worst by 2.5 eV, which can reverse the change on switching. So such a difference may come from the face that was found, and not from the film or electrode."], "members": [{"member": "at the bottom face", "note": "There is one in 80 Å², and the emptied site is -1.3 Å above the bottom cation plane and the atom is -3.3 Å above the bottom cation plane. It has doubts on a distorted electrode.", "r²SCAN+rVV10": 2.42, "PBEsol": 2.29, "LDA": 2.14, "RPBE": 2.6}, {"member": "at the top face", "note": "There is one in 80 Å², and the emptied site is 18.1 Å above the bottom cation plane and the atom is 21.6 Å above the bottom cation plane.", "r²SCAN+rVV10": 3.44, "PBEsol": 3.16, "LDA": 2.96, "RPBE": 3.59}], "agreement": {"margin": 0.05, "all methods": {"on_each_member's_sign": {"agree": 2, "disagree": 0}, "on_each_pair's_order": {"agree": 1, "disagree": 0}}, "PBEsol against r²SCAN+rVV10": {"on_each_member's_sign": {"agree": 2, "disagree": 0}, "on_each_pair's_order": {"agree": 1, "disagree": 0}, "mean_difference": -0.205, "mean_absolute_difference_as_percent_of_the_mean_size": 7.0, "mean_absolute_difference_in_changes_between_members_as_percent_of_their_mean_size": 14.7}, "LDA against r²SCAN+rVV10": {"on_each_member's_sign": {"agree": 2, "disagree": 0}, "on_each_pair's_order": {"agree": 1, "disagree": 0}, "mean_difference": -0.38, "mean_absolute_difference_as_percent_of_the_mean_size": 13.0, "mean_absolute_difference_in_changes_between_members_as_percent_of_their_mean_size": 19.6}, "RPBE against r²SCAN+rVV10": {"on_each_member's_sign": {"agree": 2, "disagree": 0}, "on_each_pair's_order": {"agree": 1, "disagree": 0}, "mean_difference": 0.165, "mean_absolute_difference_as_percent_of_the_mean_size": 5.6, "mean_absolute_difference_in_changes_between_members_as_percent_of_their_mean_size": 2.9}}}]}